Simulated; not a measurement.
{"series": "Selective deposition: Hf(OiPr)₄ [tetraisopropoxohafnium] on a layer of aniline on each surface", "what_changes": "the surface", "about": "These values are gathered from the members' own records, and the series may have further members that aren't given here. A pair of members is compared in the methods that have both. The methods disagree on it if two put it in opposite orders, each by more than any stated margin, and it's otherwise too close to tell if one is within that margin. Signs are counted likewise. A percentage is null where the mean size is within the margin. Agreement between methods doesn't show that they're right.", "quantities": [{"quantity": "the whole precursor's adsorption energy on the full layer, in eV", "methods_and_checks": ["Plane-wave PAW DFT on slabs in the DFT code. Learned potentials proposed the structures, r²SCAN+rVV10 converged them, and any other method is a single point on those. Energies have no zero-point terms. Each member has the fastest of its searched reactions, by transition-state theory at 250 °C and 10 Pa, so the sort can change along the series. A product can fall back until its by-product leaves, or until a further step uses it up, which is assumed to take a second. An H atom that splits off an arriving molecule on a metal is assumed not to return. The layer is one packing in a small periodic cell, on an ideal slab, and a missing molecule repeats in every cell. A real layer has a range of gaps, and boundaries and dirt, and can spread aside to make room. A co-reactant can also change it, as by hydrolysing a silane's remaining ligands. So these numbers don't say whether a real film grows. No barrier in a layer has been checked against a measurement. Forty cases on layers were searched again, from another seed and with twice the effort. In r²SCAN+rVV10, 76 bound states moved by 0.06 eV on average (5% of the binding), and three were lower by 0.2 to 0.9 eV. 126 reactions' tops moved by 0.15 eV (13% of their mean distance from the gas's level): 12 were lower by 0.2 to 1.3 eV, and 14 higher by 0.2 to 1.0. So the fastest rate at 250 °C moved over a hundredfold on 17 of 75 faces. Both searches share their potentials and their rules for sites, and can miss the same path. These are calculated steps on ideal slabs, and no forecast of whether or where a film grows, even where the methods agree. A rule that we built on such steps called 22 of 50 published cases of selective deposition rightly (44%), where always saying “no selectivity” gets 25."], "members": [{"member": "amorphous HfO₂ with 6.7 OH per nm²", "r²SCAN+rVV10": -1.05, "rev-vdW-DF2": -0.88, "optB88-vdW": -1.39, "HSE06-D3(BJ)": -1.05, "ωB97M-V": -1.22}, {"member": "bare Ru(0001)", "r²SCAN+rVV10": -2.11, "rev-vdW-DF2": -1.6, "optB88-vdW": -2.01}]}, {"quantity": "the energy of the fastest reaction's top on the full layer, from the reactants, in eV"}, {"quantity": "the whole precursor's adsorption energy on the layer with one molecule missing, in eV", "methods_and_checks": ["Plane-wave PAW DFT on slabs in the DFT code. Learned potentials proposed the structures, r²SCAN+rVV10 converged them, and any other method is a single point on those. Energies have no zero-point terms. Each member has the fastest of its searched reactions, by transition-state theory at 250 °C and 10 Pa, so the sort can change along the series. A product can fall back until its by-product leaves, or until a further step uses it up, which is assumed to take a second. An H atom that splits off an arriving molecule on a metal is assumed not to return. The layer is one packing in a small periodic cell, on an ideal slab, and a missing molecule repeats in every cell. A real layer has a range of gaps, and boundaries and dirt, and can spread aside to make room. A co-reactant can also change it, as by hydrolysing a silane's remaining ligands. So these numbers don't say whether a real film grows. No barrier in a layer has been checked against a measurement. Forty cases on layers were searched again, from another seed and with twice the effort. In r²SCAN+rVV10, 76 bound states moved by 0.06 eV on average (5% of the binding), and three were lower by 0.2 to 0.9 eV. 126 reactions' tops moved by 0.15 eV (13% of their mean distance from the gas's level): 12 were lower by 0.2 to 1.3 eV, and 14 higher by 0.2 to 1.0. So the fastest rate at 250 °C moved over a hundredfold on 17 of 75 faces. Both searches share their potentials and their rules for sites, and can miss the same path. These are calculated steps on ideal slabs, and no forecast of whether or where a film grows, even where the methods agree. A rule that we built on such steps called 22 of 50 published cases of selective deposition rightly (44%), where always saying “no selectivity” gets 25."], "members": [{"member": "amorphous HfO₂ with 6.7 OH per nm²", "r²SCAN+rVV10": -1.09, "rev-vdW-DF2": -0.93, "optB88-vdW": -1.41, "HSE06-D3(BJ)": -1.15, "ωB97M-V": -1.27}, {"member": "bare Ru(0001)", "r²SCAN+rVV10": -2.79, "rev-vdW-DF2": -2.09, "optB88-vdW": -2.39}]}, {"quantity": "the energy of the fastest reaction's top on the layer with one molecule missing, from the reactants, in eV"}]}